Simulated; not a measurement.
{"material": "I-42m NiSi₃P₄(102) on F-43m ZnS(110)", "family": "junctions of semiconductors and insulators", "design": {"substrate": "ZnS", "film": "NiSi3P4", "fit": 1}, "method": "One abrupt interface between two stoichiometric slabs in vacuum, at 0 K, with the film strained to the substrate. Indices are on the axes of each space group's standard setting. Each crystal was relaxed beforehand in r²SCAN+rVV10 in VASP. The learned potential PET-MAD ranked its faces and endings, and with D3 chose the arrangement, and but for magnetic metals and some other magnets set the film's thinning and inner displacements and each slab's far face, which DFT holds as they are. r²SCAN+rVV10 in our DFT code (PAW, 480 eV, dipole correction) relaxed up to 6 Å on each side of the interface, and the same atoms of each slab alone, for up to three pairs of endings. The values are those of the pair with the highest work of separation less the cost of its two cuts, which is the potential's less what the bare slabs gain in DFT. Band edges are those of the unstrained bulk crystals in HSE06, plus any spin–orbit shift from r²SCAN in VASP, lined up by the atoms' potentials in each slab's middle, and followed to the interface along any field there.", "check_against_measurements": {"summary": "The valence offsets were compared with published measurements on 103 pairs, whatever face was measured, and the conduction offsets on 40, many of them derived from measured gaps. They were 0.91 and 0.93 eV off (root mean square). Half of the valence offsets were within 0.38 eV, but 19 missed by over 1 eV, and the worst by 3.9 eV. Sorted afterwards, those with a face that is said to be made neutral by a partly filled plane, or with a warning of a field, did no better than predicting no change, and those with a gap of over 6 eV were about 1.2 eV off. The work and the dipole are unchecked. About a fifth of the library was added after this comparison: most of its magnets, ordered alloys and semimetals, every crystal of over 24 atoms, and those with Pr, Nd or a noble gas.", "properties": {"valence offset": {"bar": "missed, with a mean error in a change of 0.92 eV, against a bar of 0.35 and 1.76 for predicting no change", "least_change_taken_as_resolved": "0.95 eV"}, "conduction offset": {"bar": "missed, with a mean error in a change of 0.70 eV, against a bar of 0.35 and 1.42 for predicting no change", "least_change_taken_as_resolved": "0.95 eV"}}}, "known_limit": "Our DFT code often warns that a k-mesh, which is shifted off Γ, lacks the crystal's symmetry. For 107 bulk crystals with that warning, the HSE06 gaps were within 0.1 eV of VASP's. Its effect on the slabs is untested.", "warnings": ["Nothing tests how far the two crystals would react in time, or whether this interface could be grown. Other faces, endings or oxygen contents can give very different values."], "caution": "Some of these results are doubtful; see the notes after them.", "substrate": {"formula": "ZnS", "space_group": "F-43m", "lattice_lengths_A": [5.37, 5.37, 5.37], "face": "(110)", "cells_in_the_ending": 1, "outer_planes_before_relaxing": "ZnS, ZnS at 1.9 Å", "on_the_relaxed_bare_face": "each element's outermost atom lies at a depth of 0.0 Å for S and 0.6 Å for Zn", "hse06_gap_eV": 3.4, "r2scan_rvv10_gap_without_spin_orbit_coupling_eV": 2.7, "spin_orbit_coupling_included": true, "bare_ionisation_energy_eV": 6.79, "bare_electron_affinity_eV": 3.39}, "film": {"formula": "NiSi3P4", "space_group": "I-42m", "lattice_lengths_A": [5.155, 5.155, 10.338], "face": "(102)", "cells_in_the_ending": 1, "outer_planes_before_relaxing": "NiSi₃P₄, NiSi₃P₄ at 1.9 Å", "on_the_relaxed_bare_face": "each element's outermost atom lies at a depth of 0.0 Å for P, 1.3 Å for Si and 1.4 Å for Ni", "note": "The lattice lengths are the unstrained crystal's, and the bare levels the strained film's.", "hse06_gap_eV": 0.91, "r2scan_rvv10_gap_without_spin_orbit_coupling_eV": 0.42, "spin_orbit_coupling_included": false, "bare_ionisation_energy_eV": 5.64, "bare_electron_affinity_eV": 4.72}, "fit": "1 cell of NiSi₃P₄(102) on 4 of ZnS(110), with [010] along [001], in 81.6 Å² and 184 atoms; the film is strained by +4.2% and +4.0% in the plane and −2.2% along its normal", "values": {"valence_offset_eV": 1.93, "conduction_offset_eV": -0.56, "work_of_separation_J_per_m2": 1.37, "shortest_distance_across_A": 2.23, "interface_dipole_eV": 0.77, "alignment": "straddling (type I), with the lower conduction edge in NiSi₃P₄ and the higher valence edge in NiSi₃P₄"}, "standard_errors": {}, "definitions": {"valence_offset_eV": "The film's valence edge less the substrate's.", "conduction_offset_eV": "The film's conduction edge less the substrate's.", "work_of_separation_J_per_m2": "The energy to part the interface into two relaxed slabs, with the film still strained.", "shortest_distance_across_A": "The shortest distance between an atom of the substrate and one of the film.", "interface_dipole_eV": "How far joining raises the film's levels against the substrate's, from where a common vacuum level puts them."}, "search": ["the learned potential PET-MAD, with D3's dispersion, relaxed 32 placings, and has a work of separation of 1.30 J/m² for this one", "ZnS ends, before relaxing and in one cell of its face, in ZnS, ZnS at 1.9 Å", "NiSi₃P₄ ends, before relaxing and in one cell of its face, in NiSi₃P₄, NiSi₃P₄ at 1.9 Å"], "other_endings": [], "bonding": "shortest distance across 2.23 Å (Si–S, the film's atom first); contacts within 1.17 times their covalent radii and 0.7 Å of both atoms' shortest: Si–S 3.7 per nm² at 2.23–2.25 Å, Ni–S 1.2 per nm² at 2.29 Å, P–Zn 4.9 per nm² at 2.31–2.35 Å", "structure": {"cell_A": [[0.0, 5.37, 0.0], [-15.19, 0.0, 0.0], [0.0, 0.0, 56.0]], "symbols": "Zn S Zn S Zn S Zn S Zn S Zn S Zn S Zn S Zn S Zn S Zn S Zn S Zn S Zn S Zn S Zn S Zn S Zn S Zn S Zn S Zn S Zn S Zn S Zn S Zn S Zn S Zn S Zn S Zn S Zn S Zn S Zn S Zn S Zn S Zn S Zn S Zn S Zn S Zn S Zn S P P Ni Si Si Si P P P P Ni Si Si Si P P P P Ni Si Si Si P P P P Ni Si Si Si P P P P Ni Si Si Si P P P P Ni Si Si Si P P P P Ni Si Si Si P P P P Ni Si Si Si P P P P Ni Si Si Si P P P P Ni Si Si Si P P P P Ni Si Si Si P P P P Ni Si Si Si P P P P Ni Si Si Si P P", "substrate_atoms": 80, "positions_from_the_learned_potential_A": [[-9.5, 3.07, 8.01], [-7.6, 4.12, 7.45], [-11.39, 5.37, 9.39], [-9.49, 1.34, 9.49], [-9.49, 2.7, 11.4], [-11.39, 4.05, 11.35], [-7.6, 5.37, 13.27], [-9.49, 1.34, 13.27], [-9.49, 2.69, 15.17], [-7.6, 4.03, 15.17], [-11.39, 0.0, 17.07], [-9.49, 1.34, 17.07], [-9.49, 2.69, 18.96], [-11.39, 4.03, 18.96], [-11.39, 0.02, 20.82], [-9.5, 1.34, 20.89], [-9.48, 2.74, 22.72], [-11.4, 4.06, 22.76], [-11.35, 5.31, 24.7], [-9.5, 1.39, 24.7], [-5.7, 3.07, 8.01], [-3.8, 4.12, 7.45], [-7.59, 5.37, 9.39], [-5.7, 1.34, 9.49], [-5.7, 2.7, 11.4], [-7.59, 4.05, 11.35], [-3.8, 5.37, 13.27], [-5.7, 1.34, 13.27], [-5.7, 2.69, 15.17], [-3.8, 4.03, 15.17], [-7.6, 0.0, 17.07], [-5.7, 1.34, 17.07], [-5.7, 2.69, 18.96], [-7.6, 4.03, 18.96], [-7.58, 5.37, 20.84], [-5.7, 1.34, 20.86], [-5.7, 2.61, 22.79], [-7.59, 4.02, 22.74], [-7.51, 5.25, 24.72], [-5.71, 1.3, 24.67], [-1.9, 3.07, 8.01], [-0.0, 4.12, 7.45], [-3.8, 5.37, 9.39], [-1.9, 1.34, 9.49], [-1.9, 2.7, 11.4], [-3.8, 4.05, 11.35], [-0.0, 5.37, 13.27], [-1.9, 1.34, 13.27], [-1.9, 2.69, 15.17], [-0.0, 4.03, 15.17], [-3.8, 0.0, 17.07], [-1.9, 1.34, 17.07], [-1.9, 2.69, 18.96], [-3.8, 4.03, 18.96], [-3.81, 5.36, 20.84], [-1.9, 1.34, 20.89], [-1.92, 2.71, 22.75], [-3.81, 4.01, 22.74], [-3.9, 5.26, 24.7], [-1.92, 1.33, 24.71], [-13.29, 3.07, 8.01], [-11.39, 4.12, 7.45], [-15.19, 5.37, 9.39], [-13.29, 1.34, 9.49], [-13.29, 2.7, 11.4], [-15.19, 4.05, 11.35], [-11.39, 5.37, 13.27], [-13.29, 1.34, 13.27], [-13.29, 2.69, 15.17], [-11.39, 4.03, 15.17], [0.0, 0.0, 17.07], [-13.29, 1.34, 17.07], [-13.29, 2.69, 18.96], [0.0, 4.03, 18.96], [-0.01, 0.01, 20.83], [-13.29, 1.35, 20.9], [-13.31, 2.74, 22.74], [-0.01, 4.06, 22.76], [-0.06, 5.22, 24.77], [-13.29, 1.32, 24.7], [-7.52, 3.79, 47.84], [-0.1, 3.78, 47.93], [-13.31, 2.99, 47.25], [-5.42, 3.04, 47.22], [-9.42, 2.91, 46.77], [-2.12, 3.05, 47.28], [-11.27, 3.62, 47.85], [-3.81, 3.69, 48.55], [-13.31, 1.11, 46.22], [-5.48, 1.01, 46.13], [-3.81, 4.66, 46.33], [-11.5, 5.02, 46.18], [-0.02, 5.11, 46.19], [-7.48, 5.19, 46.09], [-2.06, 1.0, 46.15], [-9.49, 0.86, 45.95], [-3.76, 3.75, 44.33], [-11.36, 3.76, 44.29], [-9.44, 2.55, 44.46], [-1.89, 2.41, 44.36], [-5.63, 2.41, 44.32], [-13.32, 2.49, 44.38], [-7.56, 3.75, 44.29], [-0.04, 3.84, 44.23], [-9.47, 1.17, 42.62], [-1.79, 1.08, 42.55], [-15.17, 5.22, 42.54], [-7.59, 5.18, 42.53], [-11.37, 5.18, 42.52], [-3.78, 5.18, 42.54], [-13.35, 1.07, 42.52], [-5.7, 1.15, 42.45], [-15.17, 3.85, 40.83], [-7.49, 3.76, 40.76], [-5.68, 2.53, 40.75], [-13.29, 2.5, 40.75], [-1.89, 2.49, 40.74], [-9.48, 2.5, 40.75], [-3.87, 3.76, 40.73], [-11.4, 3.83, 40.66], [-5.69, 1.17, 39.05], [-13.19, 1.08, 38.98], [-11.38, 5.22, 38.97], [-3.8, 5.18, 38.96], [-7.59, 5.18, 38.95], [-15.18, 5.18, 38.96], [-9.57, 1.07, 38.95], [-1.91, 1.15, 38.87], [-11.39, 3.85, 37.26], [-3.7, 3.76, 37.19], [-1.89, 2.53, 37.18], [-9.5, 2.5, 37.18], [-13.29, 2.49, 37.17], [-5.69, 2.5, 37.18], [-0.08, 3.76, 37.16], [-7.61, 3.83, 37.09], [-1.9, 1.17, 35.48], [-9.41, 1.08, 35.41], [-7.59, 5.22, 35.4], [-0.01, 5.18, 35.39], [-3.8, 5.18, 35.38], [-11.4, 5.18, 35.39], [-5.78, 1.07, 35.38], [-13.31, 1.15, 35.3], [-7.6, 3.85, 33.69], [-15.11, 3.76, 33.62], [-13.3, 2.53, 33.61], [-5.72, 2.5, 33.61], [-9.5, 2.49, 33.6], [-1.91, 2.5, 33.61], [-11.48, 3.76, 33.59], [-3.83, 3.83, 33.52], [-13.3, 1.17, 31.91], [-5.62, 1.08, 31.83], [-3.81, 5.22, 31.83], [-11.42, 5.18, 31.82], [-0.01, 5.18, 31.81], [-7.61, 5.18, 31.82], [-1.99, 1.07, 31.8], [-9.53, 1.15, 31.73], [-3.8, 3.82, 30.16], [-11.33, 3.76, 30.06], [-9.53, 2.54, 30.03], [-1.92, 2.48, 30.02], [-5.71, 2.48, 30.01], [-13.32, 2.52, 30.06], [-7.7, 3.74, 30.05], [-0.04, 3.84, 29.96], [-9.48, 1.13, 28.37], [-1.83, 1.05, 28.26], [-15.18, 5.23, 28.29], [-7.59, 5.12, 28.26], [-11.41, 5.23, 28.32], [-3.81, 5.13, 28.27], [-13.39, 1.07, 28.27], [-5.71, 1.11, 28.17], [-0.02, 3.81, 26.61], [-7.54, 3.74, 26.5], [-5.7, 2.57, 26.59], [-13.37, 2.52, 26.54], [-1.94, 2.57, 26.55], [-9.45, 2.54, 26.59], [-3.87, 3.77, 26.49], [-11.43, 3.81, 26.52]], "relaxed_positions_A": [[-9.5, 3.07, 8.01], [-7.6, 4.12, 7.45], [-11.39, 5.37, 9.39], [-9.49, 1.34, 9.49], [-9.49, 2.7, 11.4], [-11.39, 4.05, 11.35], [-7.6, 5.37, 13.27], [-9.49, 1.34, 13.27], [-9.49, 2.69, 15.17], [-7.6, 4.03, 15.17], [-11.39, 0.0, 17.07], [-9.49, 1.34, 17.07], [-9.49, 2.69, 18.96], [-11.39, 4.03, 18.96], [-11.39, 0.02, 20.84], [-9.5, 1.34, 20.87], [-9.48, 2.72, 22.74], [-11.4, 4.05, 22.76], [-11.35, 5.3, 24.71], [-9.49, 1.38, 24.7], [-5.7, 3.07, 8.01], [-3.8, 4.12, 7.45], [-7.59, 5.37, 9.39], [-5.7, 1.34, 9.49], [-5.7, 2.7, 11.4], [-7.59, 4.05, 11.35], [-3.8, 5.37, 13.27], [-5.7, 1.34, 13.27], [-5.7, 2.69, 15.17], [-3.8, 4.03, 15.17], [-7.6, 0.0, 17.07], [-5.7, 1.34, 17.07], [-5.7, 2.69, 18.96], [-7.6, 4.03, 18.96], [-7.58, 5.37, 20.86], [-5.7, 1.34, 20.84], [-5.7, 2.62, 22.79], [-7.59, 4.02, 22.74], [-7.51, 5.25, 24.73], [-5.71, 1.3, 24.65], [-1.9, 3.07, 8.01], [-0.0, 4.12, 7.45], [-3.8, 5.37, 9.39], [-1.9, 1.34, 9.49], [-1.9, 2.7, 11.4], [-3.8, 4.05, 11.35], [0.0, 5.37, 13.27], [-1.9, 1.34, 13.27], [-1.9, 2.69, 15.17], [0.0, 4.03, 15.17], [-3.8, 0.0, 17.07], [-1.9, 1.34, 17.07], [-1.9, 2.69, 18.96], [-3.8, 4.03, 18.96], [-3.81, 5.36, 20.86], [-1.9, 1.35, 20.88], [-1.92, 2.71, 22.76], [-3.81, 4.01, 22.73], [-3.89, 5.27, 24.71], [-1.92, 1.34, 24.71], [-13.29, 3.07, 8.01], [-11.39, 4.12, 7.45], [-15.19, 5.37, 9.39], [-13.29, 1.34, 9.49], [-13.29, 2.7, 11.4], [-15.19, 4.05, 11.35], [-11.39, 5.37, 13.27], [-13.29, 1.34, 13.27], [-13.29, 2.69, 15.17], [-11.39, 4.03, 15.17], [0.0, 0.0, 17.07], [-13.29, 1.34, 17.07], [-13.29, 2.69, 18.96], [0.0, 4.03, 18.96], [-0.01, 0.01, 20.84], [-13.29, 1.35, 20.88], [-13.31, 2.73, 22.75], [-0.01, 4.05, 22.75], [-0.06, 5.23, 24.76], [-13.29, 1.31, 24.69], [-7.5, 3.78, 47.89], [-0.08, 3.77, 47.99], [-13.29, 2.98, 47.3], [-5.4, 3.03, 47.28], [-9.4, 2.9, 46.83], [-2.1, 3.04, 47.34], [-11.25, 3.61, 47.91], [-3.79, 3.67, 48.61], [-13.29, 1.1, 46.28], [-5.46, 1.0, 46.18], [-3.79, 4.65, 46.39], [-11.48, 5.01, 46.24], [-0.0, 5.1, 46.25], [-7.46, 5.18, 46.15], [-2.04, 0.99, 46.21], [-9.48, 0.85, 46.0], [-3.74, 3.74, 44.39], [-11.34, 3.75, 44.35], [-9.42, 2.54, 44.51], [-1.87, 2.4, 44.42], [-5.61, 2.4, 44.37], [-13.3, 2.48, 44.44], [-7.54, 3.73, 44.35], [-0.02, 3.83, 44.28], [-9.46, 1.16, 42.67], [-1.77, 1.07, 42.6], [-15.15, 5.21, 42.59], [-7.57, 5.17, 42.59], [-11.36, 5.17, 42.58], [-3.76, 5.17, 42.59], [-13.34, 1.06, 42.57], [-5.68, 1.14, 42.5], [-15.16, 3.84, 40.89], [-7.47, 3.75, 40.82], [-5.66, 2.52, 40.81], [-13.27, 2.49, 40.8], [-1.87, 2.48, 40.79], [-9.46, 2.49, 40.81], [-3.85, 3.75, 40.79], [-11.38, 3.82, 40.72], [-5.67, 1.16, 39.1], [-13.18, 1.07, 39.03], [-11.36, 5.21, 39.02], [-3.78, 5.17, 39.02], [-7.57, 5.17, 39.01], [-15.16, 5.17, 39.02], [-9.55, 1.06, 39.0], [-1.89, 1.14, 38.93], [-11.37, 3.84, 37.32], [-3.69, 3.75, 37.25], [-1.88, 2.52, 37.24], [-9.48, 2.49, 37.23], [-13.27, 2.48, 37.22], [-5.68, 2.49, 37.24], [-0.06, 3.75, 37.22], [-7.59, 3.82, 37.15], [-1.88, 1.16, 35.53], [-9.39, 1.07, 35.46], [-7.58, 5.21, 35.45], [0.0, 5.17, 35.45], [-3.78, 5.17, 35.44], [-11.38, 5.17, 35.45], [-5.76, 1.06, 35.43], [-13.3, 1.14, 35.36], [-7.58, 3.84, 33.75], [-15.09, 3.75, 33.68], [-13.28, 2.52, 33.67], [-5.7, 2.49, 33.66], [-9.48, 2.48, 33.65], [-1.89, 2.49, 33.66], [-11.46, 3.75, 33.65], [-3.81, 3.82, 33.57], [-13.28, 1.16, 31.96], [-5.6, 1.07, 31.89], [-3.79, 5.21, 31.88], [-11.4, 5.17, 31.88], [0.0, 5.17, 31.87], [-7.59, 5.17, 31.88], [-1.97, 1.06, 31.86], [-9.51, 1.14, 31.79], [-3.79, 3.83, 30.19], [-11.31, 3.75, 30.1], [-9.51, 2.51, 30.08], [-1.91, 2.47, 30.07], [-5.69, 2.46, 30.05], [-13.32, 2.51, 30.11], [-7.68, 3.74, 30.08], [-0.03, 3.85, 30.01], [-9.46, 1.14, 28.39], [-1.83, 1.04, 28.29], [-15.18, 5.21, 28.31], [-7.57, 5.12, 28.28], [-11.41, 5.24, 28.35], [-3.82, 5.12, 28.3], [-13.41, 1.08, 28.28], [-5.7, 1.12, 28.19], [-0.03, 3.83, 26.6], [-7.49, 3.74, 26.51], [-5.69, 2.54, 26.58], [-13.38, 2.54, 26.55], [-1.95, 2.58, 26.57], [-9.43, 2.56, 26.61], [-3.89, 3.78, 26.49], [-11.43, 3.82, 26.54]], "largest_force_eV_per_A": 0.028}, "notes_on_the_results": {"warnings": ["In the slab of NiSi₃P₄, the elements' potentials have shifted from the bulk's by amounts that differ by 0.31 eV, and their mean places its edges.", "Alone, the slab of NiSi₃P₄ has states deep in its gap, as a face that isn't fully reconstructed does. Its bare levels, the dipole and the work may therefore be far from a real surface's, and so may the line-up where the crystals hardly bond.", "The joined cell has next to no gap in r²SCAN, so the offsets depend on how the states there are filled."]}, "run_times": ["structure search with the learned potential PET-MAD and D3 (184 atoms): 260 s on 16 vCPUs (Intel Xeon).", "r²SCAN+rVV10 potentials and edges of a bulk crystal in our DFT code, 2 runs (2 to 8 atoms): 4 to 7 s each on 16 vCPUs (AMD EPYC, Intel Xeon).", "HSE06 band edges of a bulk crystal in our DFT code, 2 runs (2 to 8 atoms): 8 to 9 s each on 16 vCPUs (AMD EPYC, Intel Xeon).", "r²SCAN+rVV10 relaxation of a slab in our DFT code, 3 runs (80 to 184 atoms): 39 to 725 s each on 16 vCPUs (AMD EPYC).", "r²SCAN+rVV10 single point of a slab in our DFT code, 3 runs (80 to 184 atoms): 44 to 292 s each on 16 vCPUs (AMD EPYC)."]}